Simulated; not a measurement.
{"formula": "K2Po5", "space_group": "C2/m", "property": "plasma frequency and Fermi velocity", "method": {"name": "r²SCAN+rVV10", "program": "The DFT code and BoltzTraP2 26.3.1", "known_error": "In our tests on 28 metals, its plasma frequencies missed the measured ones by 13% in the median and were mostly too high, most of all in the magnets Fe and FeSn, at 1.7 and 2.6 times the measured."}, "notes": ["BoltzTraP2 interpolated the bands from 12322 irreducible k-points. The sums over the Fermi surface are at 300 K, without spin–orbit coupling. The plasma frequency is Drude's, unscreened. All electrons are taken to have one mean free path λ, which isn't calculated. Correlations that make electrons heavier are left out.", "The remaining notes are on the crystal's structure and ground state.", "Nearly all the compounds of Po from which the hull is built are copies of like elements' compounds, so a missing competing phase is likelier than usual."], "structure": {"cell": {"a": 11.324, "b": 9.051, "c": 6.13, "beta": 117.08}, "sites": [["K", "4i", 0.3038, 0, 0.6352], ["Po", "2a", 0, 0, 0], ["Po", "8j", 0.0986, 0.2594, 0.7732]], "relaxed_in": "r²SCAN+rVV10", "starting_structure": "a guess, made by putting other elements into another crystal's structure, with its cell estimated from like compounds, by learned potentials and a fit to DFT's volumes"}, "values": {"plasma_frequency_eV": 1.9, "rms_fermi_velocity_1e5_m_per_s": 7.78, "resistivity_times_mean_free_path_1e-16_ohm_m2": 117, "lowest_plasma_frequency_eV": 0.73, "highest_plasma_frequency_eV": 2.97, "resistivity_times_mean_free_path_along_best_axis_1e-16_ohm_m2": 54.4, "resistivity_times_mean_free_path_along_worst_axis_1e-16_ohm_m2": 456}, "ground_state": {"method": "r²SCAN+rVV10", "program": "dft", "energy_above_hull_meV_per_atom": 15, "magnetic_order": "none"}, "notes_on_the_results": {"notes": ["The plasma frequency is 2.97 eV at 28° from [101], 1.21 along b and 0.73 at 9° from [10−1], with a root mean square of 1.90. On their own k-mesh, these sums have 0.091 states per eV and atom at the Fermi level.", "The resistivity times λ is 54.4 × 10⁻¹⁶ Ω m² at 28° from [101], 196 along b and 456 at 8° from [10−1], with a harmonic mean of 117."]}, "run_times": {"this_property": ["r²SCAN+rVV10 single point with band energies, 16 runs (7 atoms, 175 k-points): from 23 s (bands at 84 k-points) to 4.8 min (bands at 2,465 k-points) on 16 vCPUs (Intel Xeon), summing to 36 min.", "BoltzTraP2, band interpolation and Boltzmann transport, 4 runs (7 atoms, 3 bands): from 3 s (84 irreducible k-points) to 10 s (1,582 irreducible k-points) on 4 vCPUs (AMD EPYC), summing to 20 s.", "BoltzTraP2, band interpolation and Boltzmann transport, 2 runs (7 atoms, 3 bands): 32 s (4,202 irreducible k-points) and 7.5 min (12,322 irreducible k-points) on 32 vCPUs.", "Together these used 14 vCPU-hours."]}}